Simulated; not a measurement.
{"reaction": "Pt(acac)2 + SiHCl3 → Pt(SiCl3)(acac) + Hacac", "what": "Silylation in the gas: the SiCl3 of SiHCl3 takes the place of acac on Pt, and that leaves with its H.", "abbreviations": {"Hacac": "acetylacetone (enol), C5H8O2", "acac": "acetylacetonate, C5H7O2"}, "about": "One reaction of two uncharged molecules in the gas. The first is a precursor for atomic layer or chemical vapour deposition, a fragment of one or the product of its earlier exchanges, and the other a co-reactant, etchant, by-product or radical that it may meet. Such reactions run where doses overlap, and are only analogues of those on a surface. The reaction was listed by rule, so the same pair may react faster in another way, and its molecules may never have been made. Each is taken as a monomer, though some, such as BH3 and many of Al's, dimerise. Formulas show which atoms are joined, and no multiple bonds.", "method": {"program": "PySCF 2.15.1, in Gaussian basis sets with density fitting. Elements beyond Kr have scalar-relativistic core potentials, and lighter ones no relativity.", "search": "The learned potential OrbMol-v2 searched each molecule's shapes, conformers and spins. It sought the path from random guesses with the bonds half made, and by drawing the free molecules together, and followed each saddle down on both sides. Isomers of one complex are taken to interconvert freely.", "structures": "The lowest few forms of each molecule and the lowest path's saddles were relaxed in ωB97X-D3(BJ), in def2-TZVP with def2-SVP on C and H. So were that path's intermediates, and the reactants' complex and the deepest one where the potential binds them by over 34 kJ/mol, in one whole spin. That functional also gave the harmonic vibrations (by finite differences), the dipoles, the Mayer bond orders and the Hirshfeld charges, whose free atoms are spherical, spin-restricted Hartree–Fock ones.", "energies": "Single points on those structures in def2-TZVPD, with no counterpoise correction. ωB97M-V is the main method, and each molecule has the spin that is lowest in it. Open shells are unrestricted, and so is a singlet saddle, pair's complex or molecule with a partly filled d shell, where ωB97X-D3(BJ) finds that lower. Those states were tested for stability only in that functional, from which the others start. The d⁰ molecules of Cr, Ru and Os were tested too, unless a doubt says otherwise, but are taken as open shells only where all four functionals prefer that by 8 kJ/mol or more, since exact exchange favours it. Other singlet molecules are restricted and untested. r²SCAN has no exact exchange, and usually puts barriers too low. Spin–orbit coupling is left out, but for the levels of free O, OH and halogen atoms, which are from separate first-order PBE0 runs in our DFT code.", "thermal_terms": "Ideal gases at 1 bar, of rigid rotors with unscaled harmonic vibrations, each in one conformer. The entropy of modes under about 100 cm⁻¹ is damped by Grimme's formula. All the methods share these terms.", "rates": "Transition-state theory from the free reactants over each saddle, with Eckart's tunnelling. That is in series with their meeting, as hard spheres 5 Å across, and with the products' parting, by detailed balance with such a meeting (or for a single product, with its falling apart at kT/h). They're forward rates, in the limit of high pressure, with any complex in a steady state. An error of 10 kJ/mol changes one eightfold at 300 °C. The shared entropies' error can be tenfold too, and isn't in the spread."}, "known_errors": ["Against measurements on small molecules, ωB97M-V missed three of our five marks. Its reaction enthalpies are off by 7 kJ/mol on average (8%) in 27 cases with no transition metal, which passed, and by 20 (24%) in 14 with one, which missed. Its 16 rates of abstraction are off threefold on average, which passed. Its 12 other rates are off twentyfold, and their changes between like cases by 106%, which missed. The worst are its only two of transition metals: Ti(NMe2)4 with NH3 is ten million times too slow, for no known reason, and Fe(CO)4 with H2, which changes spin, 20,000 times too fast. Its 20 activation energies are off by 7 kJ/mol (42%), which missed. In that order CCSD(T), which lacks that Ti case, is off by 6%, 16%, elevenfold, eightfold and 21%. Four more cases have no calculated rate. Nearly all the rates are of silanes and germanes, and none is of Mo, W, Ru, Rh or Ir, nor of an exchange between centres, a silylation, an addition to an oxo or a transfer of O.", "In 47 random cases with a rate, most of them small, a separate search from other random starts gave one over ten times higher in 1 (2%), by 300,000 times, and over ten times lower in 2.", "DFT refines only the potential's lowest saddle for a stage, unless that fails. "], "molecules": {"Pt(acac)2": {"spin": "singlet", "reacting_bonds": ["Pt–O 1.99 Å, order 0.60; summed over that group's 2 donor atoms, 1.21"], "charges_e": ["Pt +0.34"], "dipole_D": 0.0, "symmetry_number": 4}, "SiHCl3": {"spin": "singlet", "reacting_bonds": ["H–Si 1.47 Å, order 0.94"], "dipole_D": 0.83, "symmetry_number": 3}, "Pt(SiCl3)(acac)": {"spin": "singlet", "reacting_bonds": ["Pt–Si 2.18 Å, order 1.24"], "charges_e": ["Pt +0.21"], "dipole_D": 3.54, "symmetry_number": 1}, "Hacac": {"spin": "singlet", "reacting_bonds": ["H–O 1.01 Å, order 0.86"], "dipole_D": 3.23, "symmetry_number": 1}}, "reaction_enthalpy_at_298_K_kJ_mol": {"ωB97M-V": 42.6, "PW6B95-D3(BJ)": 35.7, "PBE0-D3(BJ)": 32.3, "r²SCAN-D4": 44.0, "range": "11.7 kJ/mol, 30% of their mean size", "signs": "agree"}, "of_which_zero_point_kJ_mol": 1.7, "reaction_entropy_at_298_K_J_mol_K": 37.3, "ωB97M-V_reaction_free_energy_at_1_bar_kJ_mol": {"100 °C": 28.9, "200 °C": 25.5, "300 °C": 22.1, "400 °C": 18.8}, "paths": [{"whole_spin": "singlet", "tries": 312, "path": "The lowest found. A lower one may exist.", "stages": [{"saddle_between": "the reactants' complex and an intermediate that of the reacting bonds has only the old Pt–O and the new Pt–Si, by descents in DFT", "imaginary_mode_cm-1": "242i", "enthalpy_over_the_free_reactants_at_298_K_kJ_mol": {"ωB97M-V": 105.3, "PW6B95-D3(BJ)": 104.3, "PBE0-D3(BJ)": 97.8, "r²SCAN-D4": 91.1, "range": "14.2 kJ/mol, 14% of their mean size", "signs": "agree"}, "of_which_zero_point_kJ_mol": -4.0, "entropy_at_298_K_J_mol_K": -159.9, "parting": ["Pt–O 1.98 Å, order 0.62; summed over that group's 2 donor atoms, 0.93", "H–Si 1.57 Å, order 0.77"], "forming": ["Pt–Si 2.49 Å, order 0.48", "H–O 2.43 Å, order 0.00"], "other_bonds_between_the_two": ["Pt–H 1.88 Å, order 0.22"], "charge_on_the_first_reactants_atoms_e": 0.15, "structure_Å": "Pt 0.00 0.00 0.00; C 0.84 -0.61 4.36; H 1.41 -1.40 4.86; H 1.29 0.37 4.61; H -0.19 -0.60 4.73; C 0.83 -0.75 2.85; O -0.02 -0.05 2.25; C 1.77 -1.64 2.25; H 2.45 -2.14 2.94; C 1.83 -2.05 0.92; C 2.78 -3.14 0.53; H 3.49 -2.74 -0.22; H 3.34 -3.55 1.38; H 2.22 -3.95 0.04; O 1.13 -1.62 -0.07; C -2.85 3.12 -0.48; H -3.17 3.15 0.57; H -3.71 3.25 -1.14; H -2.14 3.96 -0.63; C -2.12 1.83 -0.74; O -1.16 1.61 0.09; C -2.49 1.02 -1.81; H -3.33 1.37 -2.42; C -1.90 -0.20 -2.20; C -2.39 -0.91 -3.43; H -2.51 -1.98 -3.21; H -1.63 -0.82 -4.22; H -3.34 -0.50 -3.80; O -0.93 -0.78 -1.62; Cl 2.47 3.34 -0.26; Si 1.83 1.46 -0.83; H 1.44 1.03 0.63; Cl 0.89 1.87 -2.61; Cl 3.47 0.34 -1.28"}, {"saddle_between": "an intermediate that of the reacting bonds has only the old Pt–O and the new Pt–Si and the products' complex, by descents on the potential, whose saddle is like this one", "imaginary_mode_cm-1": "102i", "enthalpy_over_the_free_reactants_at_298_K_kJ_mol": {"ωB97M-V": 41.4, "PW6B95-D3(BJ)": 41.9, "PBE0-D3(BJ)": 27.6, "r²SCAN-D4": 22.7, "range": "19.2 kJ/mol, 57% of their mean size", "signs": "agree"}, "of_which_zero_point_kJ_mol": -3.4, "entropy_at_298_K_J_mol_K": -157.0, "parting": ["Pt–O 1.97 Å, order 0.65; summed over that group's 2 donor atoms, 0.71", "H–Si 2.05 Å, order 0.22"], "forming": ["Pt–Si 2.25 Å, order 0.99", "H–O 1.87 Å, order 0.06"], "other_bonds_between_the_two": ["Pt–H 1.55 Å, order 0.68"], "charge_on_the_first_reactants_atoms_e": 0.04, "structure_Å": "Pt 0.00 0.00 0.00; C -0.08 -0.66 4.29; H 0.52 -1.29 4.96; H 0.03 0.40 4.58; H -1.15 -0.91 4.40; C 0.31 -0.81 2.84; O -0.34 -0.07 2.04; C 1.32 -1.72 2.49; H 1.80 -2.27 3.30; C 1.74 -2.03 1.19; C 2.80 -3.07 0.96; H 3.64 -2.60 0.43; H 3.16 -3.51 1.90; H 2.40 -3.86 0.32; O 1.30 -1.52 0.10; C -2.57 3.34 -0.52; H -2.86 3.41 0.54; H -3.40 3.70 -1.15; H -1.70 3.99 -0.66; C -2.18 1.92 -0.83; O -1.27 1.51 0.01; C -2.80 1.27 -1.88; H -3.54 1.89 -2.39; C -2.71 -0.08 -2.39; C -3.74 -0.43 -3.45; H -3.62 -1.48 -3.76; H -3.61 0.23 -4.33; H -4.76 -0.27 -3.07; O -1.91 -0.96 -2.04; Cl 2.94 1.65 -0.36; Si 1.41 0.91 -1.50; H -0.26 -0.27 -1.51; Cl 0.64 2.46 -2.56; Cl 2.25 -0.38 -2.83"}], "lowest_complexes_found": [{"what": "the products' complex", "enthalpy_over_the_free_reactants_at_298_K_kJ_mol": {"ωB97M-V": -85.0, "PW6B95-D3(BJ)": -82.7, "PBE0-D3(BJ)": -91.0, "r²SCAN-D4": -83.2, "range": "8.3 kJ/mol, 10% of their mean size", "signs": "agree"}, "entropy_at_298_K_J_mol_K": -151.0, "parting": ["Pt–O 2.04 Å, order 0.44", "H–Si 3.65 Å, order 0.00"], "forming": ["Pt–Si 2.24 Å, order 1.15", "H–O 0.99 Å, order 0.91"], "charge_on_the_first_reactants_atoms_e": 0.13}, {"what": "an intermediate that of the reacting bonds has only the old Pt–O and the new Pt–Si", "enthalpy_over_the_free_reactants_at_298_K_kJ_mol": {"ωB97M-V": -55.9, "PW6B95-D3(BJ)": -48.1, "PBE0-D3(BJ)": -64.1, "r²SCAN-D4": -79.8, "range": "31.7 kJ/mol, 51% of their mean size", "signs": "agree"}, "entropy_at_298_K_J_mol_K": -163.2, "parting": ["Pt–O 1.99 Å, order 0.60; summed over that group's 2 donor atoms, 0.94", "H–Si 2.55 Å, order 0.08"], "forming": ["Pt–Si 2.27 Å, order 1.01", "H–O 2.48 Å, order 0.00"], "other_bonds_between_the_two": ["Pt–H 1.54 Å, order 0.87"], "charge_on_the_first_reactants_atoms_e": 0.17}]}], "rates": {"°C": [100, 200, 300, 400], "log10_rate_constant_cm3_per_molecule_and_s": {"ωB97M-V": [-29.7, -26.5, -24.5, -23.0], "PW6B95-D3(BJ)": [-29.5, -26.4, -24.4, -22.9], "PBE0-D3(BJ)": [-28.6, -25.7, -23.8, -22.4], "r²SCAN-D4": [-27.7, -25.0, -23.2, -21.9], "range": [2.0, 1.5, 1.3, 1.1]}, "ωB97M-V_log10_chance_per_collision": [-20.0, -16.9, -14.9, -13.5], "ωB97M-V_limited_at_300_°C_by": "a saddle", "ωB97M-V_tunnelling_factor_at_the_highest_saddle": [1.0, 1.0, 1.0, 1.0]}, "notes_on_the_results": {"doubts": ["In the product an atom bridges the metal and a Si (Si–Cl 2.21 Å, order 0.79), which its formula doesn't show."]}, "run_times": ["search over shapes, conformers and spins, with the learned potential OrbMol-v2 (29 atoms): 145 s on 16 vCPUs (AMD EPYC).", "ωB97X-D3(BJ) relaxations and vibrations, and single points in four functionals, in PySCF, 2 runs (19 to 29 atoms): 2,517 to 3,255 s each on 16 vCPUs (AMD EPYC).", "search over shapes, conformers and spins, with the learned potential OrbMol-v2, 3 runs (5 to 19 atoms): 15 to 77 s each on 4 vCPUs (AMD EPYC).", "ωB97X-D3(BJ) relaxations and vibrations, and single points in four functionals, in PySCF, 2 runs (5 to 15 atoms): 83 to 399 s each on 8 vCPUs (AMD EPYC, Intel Xeon).", "search for a reaction's path, with the learned potential OrbMol-v2, 2 runs (34 atoms): 1,290 to 4,354 s each on 16 vCPUs (AMD EPYC, Intel Xeon).", "ωB97X-D3(BJ) saddle search and vibrations, and single points in four functionals, in PySCF, 2 runs (34 atoms): 8,760 to 19,799 s each on 32 vCPUs (AMD EPYC, Intel Xeon).", "ωB97X-D3(BJ) relaxation of a complex, its vibrations, and single points in four functionals, in PySCF, 2 runs (34 atoms): 8,822 to 12,358 s each on 32 vCPUs (AMD EPYC)."]}